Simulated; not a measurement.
{"series": "Thermal ALD on Ru(10-15) from Ru(CH2CHCHCH2)(PhEt)", "what_changes": "the co-reactant", "about": "These values are gathered from the members' own records, and the series may have further members that aren't given here. A pair of members is compared in the methods that have both. The methods disagree on it if two put it in opposite orders, each by more than any stated margin, and it's otherwise too close to tell if one is within that margin. Signs are counted likewise. A percentage is null where the mean size is within the margin. Agreement between methods doesn't show that they're right.", "quantities": [{"quantity": "the lowest temperature at which the film grows, limited or not, in K", "methods_and_checks": ["Our own mean-field simulations of thermal ALD on one face of the film, every 25 °C from 50 to 650 °C, with rate constants from plane-wave DFT: rev-vdW-DF2's structures and vibrations, and each functional's single points. Doses are 10 Pa of the precursor for 2 s and 100 Pa of each co-reactant for 10 s. optB88-vdW is close kin to rev-vdW-DF2, and RPBE has no dispersion, which can give a molecule a false barrier to landing. The model has only the film's own surface and buries free carbon only where a quantity says so, so it can miss the decomposition that ends a real window. It assumes that by-products never return, so that an uphill cycle can run, that a dose of Si or B limits itself, and that just one layer of a compound film can react in a cycle, and mixes freely. It also assumes that H and a co-reactant's own species don't crowd the precursor's, though in DFT's layers they do. Many windows rest on that, so a note gives rev-vdW-DF2's value with shared crowding where it differs. Each cycle has its own list of steps, whose choice can change a carbon-bearing precursor's growth hundreds of times, and decide whether there is any. A full layer can jam, since a step's products need their whole size in it, which can give a false lack of growth. Growth can be very sensitive to those sizes: making one residue 7% smaller cut one cycle's a hundredfold, and giving fragments that differ only in H their own sizes, in place of one, moved some onsets by over 200 K, in several functionals alike. Growth counts as the film's where it's near its composition, the precursor doesn't go on depositing with its residues, and no one foreign solid stays favoured, with over one atom a nm² of its foreign elements on the face, through all the doses (in unlimited growth, the precursor's) of the last cycle, or of most of the last ones where they swing. One usually is after some dose, so a real film may be impure. Growth doesn't count as self-limited where a longer dose of the precursor, or of a co-reactant with Al or Zn, was found to raise the deposit steeply, to several layers. All four functionals put every checked deposition from a halide, a carbonyl or RuO4 too far uphill, by about half of its enthalpy's mean size, so a lack of growth, or etching, may be false even where they agree. This model missed our pass mark against published processes (70% of each outcome right, and temperatures within 50 K, better than guessing their median and 75% in order). So did an earlier version, whose cases guided its changes. It ran at its own doses, on flat faces, and is fitted to no case, but wasn't built blind to any. Growth counted, self-limited or not, at any temperature that the paper tried, unless one foreign solid stayed favoured. The figures are rev-vdW-DF2's. Its new cases are too few for a pass. Of 6 processes that grew the metal, it grew it in 3, but all of those are just old cases with one more dose. In 6 that grew an oxide or a nitride, it grew no metal, but nothing else either. For 7 precursors, its temperatures of decomposition were a mean 219 K from the published ones (42% of the absolute temperature; +162 K with its sign), or 120 K (23%; +40 K) if their carbon can become graphite, against 85 K for guessing their median. Many of the published ones are only upper bounds, and one is disputed. On the old cases, which are no test of the changes, it grew the metal in 19 of the 24 that did (RPBE in 4, and rev-vdW-DF2 in 2 if every adsorbate crowds every other), and wrongly in 3 of the 11 that didn't. It was off by 78 K (16%; +58 K) in 18 lowest reported temperatures of growth, against 47 K for guessing, and by 267 K (50%; +255 K) in 8 of decomposition, or 126 K (24%; +37 K) with graphite, against 86 K. Temperatures outside 50 to 650 °C count as those ends, and without graphite 9 of the 15 precursors didn't decompose below 650 °C. Most of the processes that grew the metal burn the ligands of Ru, Rh or Ir, and none confirms the model's growth from a chloride, or of a silicide or an aluminide. The model also missed our pass mark on published processes for Co, Cu, Ni, Pt, W and four nitrides, with no silicide or aluminide among them. They were listed beforehand, but the model was then changed after runs on closely related cycles, and a few weren't calculated. In rev-vdW-DF2 it grew the metal in 13 of 15 that did (7 if every adsorbate crowds every other, and 4 in RPBE), though two of those were only a Cu precursor's own decomposition. The count stayed at 13 until more of nitrogen's steps were added, which made it 14, but that came after these results had been seen, so the gain is no test. It grew the metal in just 2 of 12 more that had been set aside as poorer tests. It grew a conducting nitride in 2 of 10 that did, and only from 450 °C. Of 28 that gave an oxide, another nitride or nothing, it wrongly grew the conductor in 11 (4 with that crowding), and nothing in 14. With O₂ or O₃ as the only co-reactant, all 12 processes of Co, Cu, Ni and W really gave oxides, but it gave the metal in 7. It was off by a mean 122 K (23% of the absolute temperature; +89 K with its sign) in 11 lowest reported temperatures of growth, most of all on the nitrides, against 79 K for guessing their median. In 11 temperatures of decomposition, many only bounds and none on Cu or Ni, it was off by 264 K (51%; +264 K), or 135 K (26%; +84 K) with graphite, against 66 K. Those figures count as 650 °C the 2 that didn't grow below that, and the 7 that didn't decompose (1 with graphite)."], "members": [{"member": "CH3OH", "note": "None up to 923 K in rev-vdW-DF2, r²SCAN+rVV10, optB88-vdW and RPBE. In the model all sites are alike, and each fragment and top has the best place that was found, so on this face every site can act as the step's edge, and the terraces have no paths of their own. As the precursor lands, a ligand already lets go of much of its hold on the metal, so its binding includes that, and its first barriers aren't those of the whole molecule. Whether a search finds such a form is partly chance, and can make similar precursors' binding differ by over 2 eV. The precursor's carbon has no sink in the model's main runs, so any that stays shuts the face, and limits the growth by assumption. A lack of deposition by the precursor alone, or a window's upper end, is therefore no sign that it's stable. In the other limit, if its carbon can also become graphite with no barrier, which may be too easy, the precursor alone first goes on depositing at 625 °C in rev-vdW-DF2. Only bare C atoms and chains become graphite, so any other fragments can jam the face, and delay that by over 100 K."}, {"member": "H2", "note": "None up to 923 K in rev-vdW-DF2, r²SCAN+rVV10 and optB88-vdW. The cycles already deposit from 598 K in rev-vdW-DF2 (solid C), 673 K in r²SCAN+rVV10 (solid C) and 423 K in optB88-vdW (solid C), and only the favouring of that solid keeps this from counting. How much of it would form wasn't calculated. In the model all sites are alike, and each fragment and top has the best place that was found, so on this face every site can act as the step's edge, and the terraces have no paths of their own. As the precursor lands, a ligand already lets go of much of its hold on the metal, so its binding includes that, and its first barriers aren't those of the whole molecule. Whether a search finds such a form is partly chance, and can make similar precursors' binding differ by over 2 eV. The precursor's carbon has no sink in the model's main runs, so any that stays shuts the face, and limits the growth by assumption. A lack of deposition by the precursor alone, or a window's upper end, is therefore no sign that it's stable. In the other limit, if its carbon can also become graphite with no barrier, which may be too easy, the precursor alone first goes on depositing at 625 °C in rev-vdW-DF2. Only bare C atoms and chains become graphite, so any other fragments can jam the face, and delay that by over 100 K.", "RPBE": 473.0}, {"member": "H2O", "note": "With shared crowding, 848 K. At 300 °C rev-vdW-DF2 favours solid C after Ru(CH2CHCHCH2)(PhEt), by 0.07 eV an atom; and RuO2 after H2O, by 0.13 eV an atom. The model keeps such atoms on top, for another dose to remove, so a real film may be less pure, or that solid. In the model all sites are alike, and each fragment and top has the best place that was found, so on this face every site can act as the step's edge, and the terraces have no paths of their own. As the precursor lands, a ligand already lets go of much of its hold on the metal, so its binding includes that, and its first barriers aren't those of the whole molecule. Whether a search finds such a form is partly chance, and can make similar precursors' binding differ by over 2 eV. The precursor's carbon has no sink in the model's main runs, so any that stays shuts the face, and limits the growth by assumption. A lack of deposition by the precursor alone, or a window's upper end, is therefore no sign that it's stable. In the other limit, if its carbon can also become graphite with no barrier, which may be too easy, the precursor alone first goes on depositing at 625 °C in rev-vdW-DF2. Only bare C atoms and chains become graphite, so any other fragments can jam the face, and delay that by over 100 K.", "rev-vdW-DF2": 473.0, "r²SCAN+rVV10": 523.0, "optB88-vdW": 448.0, "RPBE": 523.0}, {"member": "HCOOH", "note": "With shared crowding, 823 K. The cycles already deposit from 698 K in rev-vdW-DF2 (solid C), and only the favouring of that solid keeps this from counting. How much of it would form wasn't calculated. In the model all sites are alike, and each fragment and top has the best place that was found, so on this face every site can act as the step's edge, and the terraces have no paths of their own. As the precursor lands, a ligand already lets go of much of its hold on the metal, so its binding includes that, and its first barriers aren't those of the whole molecule. Whether a search finds such a form is partly chance, and can make similar precursors' binding differ by over 2 eV. The precursor's carbon has no sink in the model's main runs, so any that stays shuts the face, and limits the growth by assumption. A lack of deposition by the precursor alone, or a window's upper end, is therefore no sign that it's stable. In the other limit, if its carbon can also become graphite with no barrier, which may be too easy, the precursor alone first goes on depositing at 625 °C in rev-vdW-DF2. Only bare C atoms and chains become graphite, so any other fragments can jam the face, and delay that by over 100 K. At 400 °C in rev-vdW-DF2, where no growth is given, Ru starts to deposit within 200 more cycles, though perhaps not as the pure film. A functional was run so long at one temperature at most, so growth may start late at others too. At 450 °C in rev-vdW-DF2; 400 °C in optB88-vdW the cycles don't settle, but swing, and their mean is given. Such swings need the model's uniform layer, and may not be real.", "rev-vdW-DF2": 723.0, "r²SCAN+rVV10": 598.0, "optB88-vdW": 473.0, "RPBE": 498.0}, {"member": "N2H4", "note": "With shared crowding, 823 K. The cycles already deposit from 648 K in rev-vdW-DF2 (solid C), 673 K in r²SCAN+rVV10 (solid C) and 598 K in optB88-vdW (solid C), and only the favouring of that solid keeps this from counting. How much of it would form wasn't calculated. In the model all sites are alike, and each fragment and top has the best place that was found, so on this face every site can act as the step's edge, and the terraces have no paths of their own. As the precursor lands, a ligand already lets go of much of its hold on the metal, so its binding includes that, and its first barriers aren't those of the whole molecule. Whether a search finds such a form is partly chance, and can make similar precursors' binding differ by over 2 eV. The precursor's carbon has no sink in the model's main runs, so any that stays shuts the face, and limits the growth by assumption. A lack of deposition by the precursor alone, or a window's upper end, is therefore no sign that it's stable. In the other limit, if its carbon can also become graphite with no barrier, which may be too easy, the precursor alone first goes on depositing at 625 °C in rev-vdW-DF2. Only bare C atoms and chains become graphite, so any other fragments can jam the face, and delay that by over 100 K.", "rev-vdW-DF2": 698.0, "r²SCAN+rVV10": 723.0, "optB88-vdW": 698.0, "RPBE": 648.0}, {"member": "NH3", "note": "With shared crowding, none. The cycles already deposit from 723 K in rev-vdW-DF2 (solid C), 748 K in r²SCAN+rVV10 (solid C) and 673 K in optB88-vdW (solid C), and only the favouring of that solid keeps this from counting. How much of it would form wasn't calculated. In the model all sites are alike, and each fragment and top has the best place that was found, so on this face every site can act as the step's edge, and the terraces have no paths of their own. As the precursor lands, a ligand already lets go of much of its hold on the metal, so its binding includes that, and its first barriers aren't those of the whole molecule. Whether a search finds such a form is partly chance, and can make similar precursors' binding differ by over 2 eV. The precursor's carbon has no sink in the model's main runs, so any that stays shuts the face, and limits the growth by assumption. A lack of deposition by the precursor alone, or a window's upper end, is therefore no sign that it's stable. In the other limit, if its carbon can also become graphite with no barrier, which may be too easy, the precursor alone first goes on depositing at 625 °C in rev-vdW-DF2. Only bare C atoms and chains become graphite, so any other fragments can jam the face, and delay that by over 100 K. At 500 °C in r²SCAN+rVV10 the cycles don't settle, but swing, and their mean is given. Such swings need the model's uniform layer, and may not be real.", "rev-vdW-DF2": 773.0, "r²SCAN+rVV10": 773.0, "optB88-vdW": 748.0, "RPBE": 648.0}, {"member": "O2", "note": "With shared crowding, none. The cycles already deposit from 523 K in optB88-vdW (solid C), and only the favouring of that solid keeps this from counting. How much of it would form wasn't calculated. At 250 °C rev-vdW-DF2 favours solid C after Ru(CH2CHCHCH2)(PhEt), by 0.44 eV an atom; and RuO2 after O2, by 0.72 eV an atom. The model keeps such atoms on top, for another dose to remove, so a real film may be less pure, or that solid. In the model all sites are alike, and each fragment and top has the best place that was found, so on this face every site can act as the step's edge, and the terraces have no paths of their own. As the precursor lands, a ligand already lets go of much of its hold on the metal, so its binding includes that, and its first barriers aren't those of the whole molecule. Whether a search finds such a form is partly chance, and can make similar precursors' binding differ by over 2 eV. The precursor's carbon has no sink in the model's main runs, so any that stays shuts the face, and limits the growth by assumption. A lack of deposition by the precursor alone, or a window's upper end, is therefore no sign that it's stable. In the other limit, if its carbon can also become graphite with no barrier, which may be too easy, the precursor alone first goes on depositing at 625 °C in rev-vdW-DF2. Only bare C atoms and chains become graphite, so any other fragments can jam the face, and delay that by over 100 K. RuO2 or RuO3 leaves as fast as its vapour pressure in the model allows at 550 to 650 °C in rev-vdW-DF2; 600 to 650 °C in r²SCAN+rVV10; 525 to 650 °C in optB88-vdW; 400 to 575 °C in RPBE. That rate is an upper bound, and the pressure can be several powers of ten off, so any etching, onset or end of growth there is unsure. Growth counts as self-limited at 400 to 500 °C in rev-vdW-DF2; 375 to 525 °C in r²SCAN+rVV10; 525 °C in optB88-vdW, though it's unlimited at a lower temperature. Only thresholds tell the two apart, so it may still rise in step with the dose. Up to 400 °C the film is etched as RuO4 in only some functionals (200 and 325 to 400 °C in RPBE), so that may be their error. Near or below the simulated amounts of O*, DFT's layers rebuild the face or react, so their saturation is unsure, and a real face may go on reacting.", "rev-vdW-DF2": 448.0, "r²SCAN+rVV10": 473.0, "optB88-vdW": 798.0, "RPBE": 498.0}, {"member": "O2 and then H2", "note": "Perhaps lower in optB88-vdW. With shared crowding, 523 K. The cycles already deposit from 373 K in RPBE (solid C), and only the favouring of that solid keeps this from counting. How much of it would form wasn't calculated. At 275 °C rev-vdW-DF2 favours solid C after Ru(CH2CHCHCH2)(PhEt), by 0.83 eV an atom; and RuO2 after O2, by 0.70 eV an atom. The model keeps such atoms on top, for another dose to remove, so a real film may be less pure, or that solid. At 175 °C in RPBE the deposit rises in step with the precursor's dose, though the precursor alone deposits almost nothing. That run has only the shared steps, and may crowd the precursor's own O, N or Si differently, so either result may be false. In the model all sites are alike, and each fragment and top has the best place that was found, so on this face every site can act as the step's edge, and the terraces have no paths of their own. As the precursor lands, a ligand already lets go of much of its hold on the metal, so its binding includes that, and its first barriers aren't those of the whole molecule. Whether a search finds such a form is partly chance, and can make similar precursors' binding differ by over 2 eV. The precursor's carbon has no sink in the model's main runs, so any that stays shuts the face, and limits the growth by assumption. A lack of deposition by the precursor alone, or a window's upper end, is therefore no sign that it's stable. In the other limit, if its carbon can also become graphite with no barrier, which may be too easy, the precursor alone first goes on depositing at 625 °C in rev-vdW-DF2. Only bare C atoms and chains become graphite, so any other fragments can jam the face, and delay that by over 100 K. RuO2 or RuO3 leaves as fast as its vapour pressure in the model allows at 550 to 650 °C in rev-vdW-DF2; 600 to 650 °C in r²SCAN+rVV10; 525 to 650 °C in optB88-vdW; 400 to 575 °C in RPBE. That rate is an upper bound, and the pressure can be several powers of ten off, so any etching, onset or end of growth there is unsure. Growth counts as self-limited at 100 to 175 °C in optB88-vdW, but may not be saturated, since at up to 100 K less the deposit rises steeply with a longer dose. Up to 400 °C the film is etched as RuO4 in only some functionals (300 to 400 °C in RPBE), so that may be their error.", "rev-vdW-DF2": 423.0, "r²SCAN+rVV10": 448.0, "optB88-vdW": 323.0, "RPBE": 448.0}, {"member": "O3", "note": "With shared crowding, none. The cycles already deposit from 523 K in optB88-vdW (solid C), and only the favouring of that solid keeps this from counting. How much of it would form wasn't calculated. At 250 °C rev-vdW-DF2 favours solid C after Ru(CH2CHCHCH2)(PhEt), by 0.44 eV an atom; and RuO2 after O3, by 0.72 eV an atom. The model keeps such atoms on top, for another dose to remove, so a real film may be less pure, or that solid. In the model all sites are alike, and each fragment and top has the best place that was found, so on this face every site can act as the step's edge, and the terraces have no paths of their own. As the precursor lands, a ligand already lets go of much of its hold on the metal, so its binding includes that, and its first barriers aren't those of the whole molecule. Whether a search finds such a form is partly chance, and can make similar precursors' binding differ by over 2 eV. The precursor's carbon has no sink in the model's main runs, so any that stays shuts the face, and limits the growth by assumption. A lack of deposition by the precursor alone, or a window's upper end, is therefore no sign that it's stable. In the other limit, if its carbon can also become graphite with no barrier, which may be too easy, the precursor alone first goes on depositing at 625 °C in rev-vdW-DF2. Only bare C atoms and chains become graphite, so any other fragments can jam the face, and delay that by over 100 K. RuO2 or RuO3 leaves as fast as its vapour pressure in the model allows at 550 to 650 °C in rev-vdW-DF2; 600 to 650 °C in r²SCAN+rVV10; 525 to 650 °C in optB88-vdW; 400 to 600 °C in RPBE. That rate is an upper bound, and the pressure can be several powers of ten off, so any etching, onset or end of growth there is unsure. Growth counts as self-limited at 400 to 500 °C in rev-vdW-DF2; 375 to 525 °C in r²SCAN+rVV10; 525 °C in optB88-vdW, though it's unlimited at a lower temperature. Only thresholds tell the two apart, so it may still rise in step with the dose. Up to 400 °C the film is etched as RuO4 in only some functionals (200 and 325 to 400 °C in RPBE), so that may be their error. Near or below the simulated amounts of O*, DFT's layers rebuild the face or react, so their saturation is unsure, and a real face may go on reacting.", "rev-vdW-DF2": 448.0, "r²SCAN+rVV10": 473.0, "optB88-vdW": 798.0, "RPBE": 498.0}, {"member": "O3 and then H2", "note": "Perhaps lower in optB88-vdW. With shared crowding, 523 K. The cycles already deposit from 373 K in RPBE (solid C), and only the favouring of that solid keeps this from counting. How much of it would form wasn't calculated. At 275 °C rev-vdW-DF2 favours solid C after Ru(CH2CHCHCH2)(PhEt), by 0.83 eV an atom; and RuO2 after O3, by 0.70 eV an atom. The model keeps such atoms on top, for another dose to remove, so a real film may be less pure, or that solid. At 175 °C in RPBE the deposit rises in step with the precursor's dose, though the precursor alone deposits almost nothing. That run has only the shared steps, and may crowd the precursor's own O, N or Si differently, so either result may be false. In the model all sites are alike, and each fragment and top has the best place that was found, so on this face every site can act as the step's edge, and the terraces have no paths of their own. As the precursor lands, a ligand already lets go of much of its hold on the metal, so its binding includes that, and its first barriers aren't those of the whole molecule. Whether a search finds such a form is partly chance, and can make similar precursors' binding differ by over 2 eV. The precursor's carbon has no sink in the model's main runs, so any that stays shuts the face, and limits the growth by assumption. A lack of deposition by the precursor alone, or a window's upper end, is therefore no sign that it's stable. In the other limit, if its carbon can also become graphite with no barrier, which may be too easy, the precursor alone first goes on depositing at 625 °C in rev-vdW-DF2. Only bare C atoms and chains become graphite, so any other fragments can jam the face, and delay that by over 100 K. RuO2 or RuO3 leaves as fast as its vapour pressure in the model allows at 550 to 650 °C in rev-vdW-DF2; 600 to 650 °C in r²SCAN+rVV10; 525 to 650 °C in optB88-vdW; 400 to 600 °C in RPBE. That rate is an upper bound, and the pressure can be several powers of ten off, so any etching, onset or end of growth there is unsure. Growth counts as self-limited at 100 to 175 °C in optB88-vdW, but may not be saturated, since at up to 100 K less the deposit rises steeply with a longer dose. Up to 400 °C the film is etched as RuO4 in only some functionals (300 to 400 °C in RPBE), so that may be their error.", "rev-vdW-DF2": 423.0, "r²SCAN+rVV10": 448.0, "optB88-vdW": 323.0, "RPBE": 448.0}], "agreement": {"margin": 25.0, "all methods but RPBE": {"on_each_member's_sign": {"agree": 8, "disagree": 0}, "on_each_pair's_order": {"agree": 12, "disagree": 8, "too_close_to_tell": 8}}, "all methods": {"on_each_member's_sign": {"agree": 8, "disagree": 0}, "on_each_pair's_order": {"agree": 11, "disagree": 8, "too_close_to_tell": 9}}, "r²SCAN+rVV10 against rev-vdW-DF2": {"on_each_member's_sign": {"agree": 8, "disagree": 0}, "on_each_pair's_order": {"agree": 19, "disagree": 0, "too_close_to_tell": 9}, "mean_difference": 6.25, "mean_absolute_difference_as_percent_of_the_mean_size": 6.8, "mean_absolute_difference_in_changes_between_members_as_percent_of_their_mean_size": 28.6}, "optB88-vdW against rev-vdW-DF2": {"on_each_member's_sign": {"agree": 8, "disagree": 0}, "on_each_pair's_order": {"agree": 12, "disagree": 6, "too_close_to_tell": 10}, "mean_difference": 25.0, "mean_absolute_difference_as_percent_of_the_mean_size": 27.2, "mean_absolute_difference_in_changes_between_members_as_percent_of_their_mean_size": 142.9}, "RPBE against rev-vdW-DF2": {"on_each_member's_sign": {"agree": 8, "disagree": 0}, "on_each_pair's_order": {"agree": 15, "disagree": 0, "too_close_to_tell": 13}, "mean_difference": -25.0, "mean_absolute_difference_as_percent_of_the_mean_size": 13.6, "mean_absolute_difference_in_changes_between_members_as_percent_of_their_mean_size": 65.6}}}, {"quantity": "the width of the film's window of self-limited growth up to 400 °C, in K (25 for each temperature in it)", "methods_and_checks": ["Our own mean-field simulations of thermal ALD on one face of the film, every 25 °C from 50 to 650 °C, with rate constants from plane-wave DFT: rev-vdW-DF2's structures and vibrations, and each functional's single points. Doses are 10 Pa of the precursor for 2 s and 100 Pa of each co-reactant for 10 s. optB88-vdW is close kin to rev-vdW-DF2, and RPBE has no dispersion, which can give a molecule a false barrier to landing. The model has only the film's own surface and buries free carbon only where a quantity says so, so it can miss the decomposition that ends a real window. It assumes that by-products never return, so that an uphill cycle can run, that a dose of Si or B limits itself, and that just one layer of a compound film can react in a cycle, and mixes freely. It also assumes that H and a co-reactant's own species don't crowd the precursor's, though in DFT's layers they do. Many windows rest on that, so a note gives rev-vdW-DF2's value with shared crowding where it differs. Each cycle has its own list of steps, whose choice can change a carbon-bearing precursor's growth hundreds of times, and decide whether there is any. A full layer can jam, since a step's products need their whole size in it, which can give a false lack of growth. Growth can be very sensitive to those sizes: making one residue 7% smaller cut one cycle's a hundredfold, and giving fragments that differ only in H their own sizes, in place of one, moved some onsets by over 200 K, in several functionals alike. Growth counts as the film's where it's near its composition, the precursor doesn't go on depositing with its residues, and no one foreign solid stays favoured, with over one atom a nm² of its foreign elements on the face, through all the doses (in unlimited growth, the precursor's) of the last cycle, or of most of the last ones where they swing. One usually is after some dose, so a real film may be impure. Growth doesn't count as self-limited where a longer dose of the precursor, or of a co-reactant with Al or Zn, was found to raise the deposit steeply, to several layers. All four functionals put every checked deposition from a halide, a carbonyl or RuO4 too far uphill, by about half of its enthalpy's mean size, so a lack of growth, or etching, may be false even where they agree. This model missed our pass mark against published processes (70% of each outcome right, and temperatures within 50 K, better than guessing their median and 75% in order). So did an earlier version, whose cases guided its changes. It ran at its own doses, on flat faces, and is fitted to no case, but wasn't built blind to any. Growth counted, self-limited or not, at any temperature that the paper tried, unless one foreign solid stayed favoured. The figures are rev-vdW-DF2's. Its new cases are too few for a pass. Of 6 processes that grew the metal, it grew it in 3, but all of those are just old cases with one more dose. In 6 that grew an oxide or a nitride, it grew no metal, but nothing else either. For 7 precursors, its temperatures of decomposition were a mean 219 K from the published ones (42% of the absolute temperature; +162 K with its sign), or 120 K (23%; +40 K) if their carbon can become graphite, against 85 K for guessing their median. Many of the published ones are only upper bounds, and one is disputed. On the old cases, which are no test of the changes, it grew the metal in 19 of the 24 that did (RPBE in 4, and rev-vdW-DF2 in 2 if every adsorbate crowds every other), and wrongly in 3 of the 11 that didn't. It was off by 78 K (16%; +58 K) in 18 lowest reported temperatures of growth, against 47 K for guessing, and by 267 K (50%; +255 K) in 8 of decomposition, or 126 K (24%; +37 K) with graphite, against 86 K. Temperatures outside 50 to 650 °C count as those ends, and without graphite 9 of the 15 precursors didn't decompose below 650 °C. Most of the processes that grew the metal burn the ligands of Ru, Rh or Ir, and none confirms the model's growth from a chloride, or of a silicide or an aluminide. The model also missed our pass mark on published processes for Co, Cu, Ni, Pt, W and four nitrides, with no silicide or aluminide among them. They were listed beforehand, but the model was then changed after runs on closely related cycles, and a few weren't calculated. In rev-vdW-DF2 it grew the metal in 13 of 15 that did (7 if every adsorbate crowds every other, and 4 in RPBE), though two of those were only a Cu precursor's own decomposition. The count stayed at 13 until more of nitrogen's steps were added, which made it 14, but that came after these results had been seen, so the gain is no test. It grew the metal in just 2 of 12 more that had been set aside as poorer tests. It grew a conducting nitride in 2 of 10 that did, and only from 450 °C. Of 28 that gave an oxide, another nitride or nothing, it wrongly grew the conductor in 11 (4 with that crowding), and nothing in 14. With O₂ or O₃ as the only co-reactant, all 12 processes of Co, Cu, Ni and W really gave oxides, but it gave the metal in 7. It was off by a mean 122 K (23% of the absolute temperature; +89 K with its sign) in 11 lowest reported temperatures of growth, most of all on the nitrides, against 79 K for guessing their median. In 11 temperatures of decomposition, many only bounds and none on Cu or Ni, it was off by 264 K (51%; +264 K), or 135 K (26%; +84 K) with graphite, against 66 K. Those figures count as 650 °C the 2 that didn't grow below that, and the 7 that didn't decompose (1 with graphite)."], "members": [{"member": "CH3OH", "note": "In the model all sites are alike, and each fragment and top has the best place that was found, so on this face every site can act as the step's edge, and the terraces have no paths of their own. As the precursor lands, a ligand already lets go of much of its hold on the metal, so its binding includes that, and its first barriers aren't those of the whole molecule. Whether a search finds such a form is partly chance, and can make similar precursors' binding differ by over 2 eV. The precursor's carbon has no sink in the model's main runs, so any that stays shuts the face, and limits the growth by assumption. A lack of deposition by the precursor alone, or a window's upper end, is therefore no sign that it's stable. In the other limit, if its carbon can also become graphite with no barrier, which may be too easy, the precursor alone first goes on depositing at 625 °C in rev-vdW-DF2. Only bare C atoms and chains become graphite, so any other fragments can jam the face, and delay that by over 100 K.", "rev-vdW-DF2": 0.0, "r²SCAN+rVV10": 0.0, "optB88-vdW": 0.0, "RPBE": 0.0}, {"member": "H2", "note": "In the model all sites are alike, and each fragment and top has the best place that was found, so on this face every site can act as the step's edge, and the terraces have no paths of their own. As the precursor lands, a ligand already lets go of much of its hold on the metal, so its binding includes that, and its first barriers aren't those of the whole molecule. Whether a search finds such a form is partly chance, and can make similar precursors' binding differ by over 2 eV. The precursor's carbon has no sink in the model's main runs, so any that stays shuts the face, and limits the growth by assumption. A lack of deposition by the precursor alone, or a window's upper end, is therefore no sign that it's stable. In the other limit, if its carbon can also become graphite with no barrier, which may be too easy, the precursor alone first goes on depositing at 625 °C in rev-vdW-DF2. Only bare C atoms and chains become graphite, so any other fragments can jam the face, and delay that by over 100 K.", "rev-vdW-DF2": 0.0, "r²SCAN+rVV10": 0.0, "optB88-vdW": 0.0, "RPBE": 50.0}, {"member": "H2O", "note": "With shared crowding, 0 K. At 300 °C rev-vdW-DF2 favours solid C after Ru(CH2CHCHCH2)(PhEt), by 0.07 eV an atom; and RuO2 after H2O, by 0.13 eV an atom. The model keeps such atoms on top, for another dose to remove, so a real film may be less pure, or that solid. In the model all sites are alike, and each fragment and top has the best place that was found, so on this face every site can act as the step's edge, and the terraces have no paths of their own. As the precursor lands, a ligand already lets go of much of its hold on the metal, so its binding includes that, and its first barriers aren't those of the whole molecule. Whether a search finds such a form is partly chance, and can make similar precursors' binding differ by over 2 eV. The precursor's carbon has no sink in the model's main runs, so any that stays shuts the face, and limits the growth by assumption. A lack of deposition by the precursor alone, or a window's upper end, is therefore no sign that it's stable. In the other limit, if its carbon can also become graphite with no barrier, which may be too easy, the precursor alone first goes on depositing at 625 °C in rev-vdW-DF2. Only bare C atoms and chains become graphite, so any other fragments can jam the face, and delay that by over 100 K.", "rev-vdW-DF2": 225.0, "r²SCAN+rVV10": 175.0, "optB88-vdW": 250.0, "RPBE": 100.0}, {"member": "HCOOH", "note": "In the model all sites are alike, and each fragment and top has the best place that was found, so on this face every site can act as the step's edge, and the terraces have no paths of their own. As the precursor lands, a ligand already lets go of much of its hold on the metal, so its binding includes that, and its first barriers aren't those of the whole molecule. Whether a search finds such a form is partly chance, and can make similar precursors' binding differ by over 2 eV. The precursor's carbon has no sink in the model's main runs, so any that stays shuts the face, and limits the growth by assumption. A lack of deposition by the precursor alone, or a window's upper end, is therefore no sign that it's stable. In the other limit, if its carbon can also become graphite with no barrier, which may be too easy, the precursor alone first goes on depositing at 625 °C in rev-vdW-DF2. Only bare C atoms and chains become graphite, so any other fragments can jam the face, and delay that by over 100 K. At 400 °C in rev-vdW-DF2, where no growth is given, Ru starts to deposit within 200 more cycles, though perhaps not as the pure film. A functional was run so long at one temperature at most, so growth may start late at others too. At 450 °C in rev-vdW-DF2; 400 °C in optB88-vdW the cycles don't settle, but swing, and their mean is given. Such swings need the model's uniform layer, and may not be real.", "rev-vdW-DF2": 0.0, "r²SCAN+rVV10": 50.0, "optB88-vdW": 200.0, "RPBE": 75.0}, {"member": "N2H4", "note": "In the model all sites are alike, and each fragment and top has the best place that was found, so on this face every site can act as the step's edge, and the terraces have no paths of their own. As the precursor lands, a ligand already lets go of much of its hold on the metal, so its binding includes that, and its first barriers aren't those of the whole molecule. Whether a search finds such a form is partly chance, and can make similar precursors' binding differ by over 2 eV. The precursor's carbon has no sink in the model's main runs, so any that stays shuts the face, and limits the growth by assumption. A lack of deposition by the precursor alone, or a window's upper end, is therefore no sign that it's stable. In the other limit, if its carbon can also become graphite with no barrier, which may be too easy, the precursor alone first goes on depositing at 625 °C in rev-vdW-DF2. Only bare C atoms and chains become graphite, so any other fragments can jam the face, and delay that by over 100 K.", "rev-vdW-DF2": 0.0, "r²SCAN+rVV10": 0.0, "optB88-vdW": 0.0, "RPBE": 50.0}, {"member": "NH3", "note": "In the model all sites are alike, and each fragment and top has the best place that was found, so on this face every site can act as the step's edge, and the terraces have no paths of their own. As the precursor lands, a ligand already lets go of much of its hold on the metal, so its binding includes that, and its first barriers aren't those of the whole molecule. Whether a search finds such a form is partly chance, and can make similar precursors' binding differ by over 2 eV. The precursor's carbon has no sink in the model's main runs, so any that stays shuts the face, and limits the growth by assumption. A lack of deposition by the precursor alone, or a window's upper end, is therefore no sign that it's stable. In the other limit, if its carbon can also become graphite with no barrier, which may be too easy, the precursor alone first goes on depositing at 625 °C in rev-vdW-DF2. Only bare C atoms and chains become graphite, so any other fragments can jam the face, and delay that by over 100 K. At 500 °C in r²SCAN+rVV10 the cycles don't settle, but swing, and their mean is given. Such swings need the model's uniform layer, and may not be real.", "rev-vdW-DF2": 0.0, "r²SCAN+rVV10": 0.0, "optB88-vdW": 0.0, "RPBE": 50.0}, {"member": "O2", "note": "With shared crowding, 0 K. At 250 °C rev-vdW-DF2 favours solid C after Ru(CH2CHCHCH2)(PhEt), by 0.44 eV an atom; and RuO2 after O2, by 0.72 eV an atom. The model keeps such atoms on top, for another dose to remove, so a real film may be less pure, or that solid. In the model all sites are alike, and each fragment and top has the best place that was found, so on this face every site can act as the step's edge, and the terraces have no paths of their own. As the precursor lands, a ligand already lets go of much of its hold on the metal, so its binding includes that, and its first barriers aren't those of the whole molecule. Whether a search finds such a form is partly chance, and can make similar precursors' binding differ by over 2 eV. The precursor's carbon has no sink in the model's main runs, so any that stays shuts the face, and limits the growth by assumption. A lack of deposition by the precursor alone, or a window's upper end, is therefore no sign that it's stable. In the other limit, if its carbon can also become graphite with no barrier, which may be too easy, the precursor alone first goes on depositing at 625 °C in rev-vdW-DF2. Only bare C atoms and chains become graphite, so any other fragments can jam the face, and delay that by over 100 K. RuO2 or RuO3 leaves as fast as its vapour pressure in the model allows at 550 to 650 °C in rev-vdW-DF2; 600 to 650 °C in r²SCAN+rVV10; 525 to 650 °C in optB88-vdW; 400 to 575 °C in RPBE. That rate is an upper bound, and the pressure can be several powers of ten off, so any etching, onset or end of growth there is unsure. Growth counts as self-limited at 400 to 500 °C in rev-vdW-DF2; 375 to 525 °C in r²SCAN+rVV10; 525 °C in optB88-vdW, though it's unlimited at a lower temperature. Only thresholds tell the two apart, so it may still rise in step with the dose. Up to 400 °C the film is etched as RuO4 in only some functionals (200 and 325 to 400 °C in RPBE), so that may be their error. Near or below the simulated amounts of O*, DFT's layers rebuild the face or react, so their saturation is unsure, and a real face may go on reacting.", "rev-vdW-DF2": 150.0, "r²SCAN+rVV10": 175.0, "optB88-vdW": 0.0, "RPBE": 0.0}, {"member": "O2 and then H2", "note": "With shared crowding, 175 K. At 275 °C rev-vdW-DF2 favours solid C after Ru(CH2CHCHCH2)(PhEt), by 0.83 eV an atom; and RuO2 after O2, by 0.70 eV an atom. The model keeps such atoms on top, for another dose to remove, so a real film may be less pure, or that solid. At 175 °C in RPBE the deposit rises in step with the precursor's dose, though the precursor alone deposits almost nothing. That run has only the shared steps, and may crowd the precursor's own O, N or Si differently, so either result may be false. In the model all sites are alike, and each fragment and top has the best place that was found, so on this face every site can act as the step's edge, and the terraces have no paths of their own. As the precursor lands, a ligand already lets go of much of its hold on the metal, so its binding includes that, and its first barriers aren't those of the whole molecule. Whether a search finds such a form is partly chance, and can make similar precursors' binding differ by over 2 eV. The precursor's carbon has no sink in the model's main runs, so any that stays shuts the face, and limits the growth by assumption. A lack of deposition by the precursor alone, or a window's upper end, is therefore no sign that it's stable. In the other limit, if its carbon can also become graphite with no barrier, which may be too easy, the precursor alone first goes on depositing at 625 °C in rev-vdW-DF2. Only bare C atoms and chains become graphite, so any other fragments can jam the face, and delay that by over 100 K. RuO2 or RuO3 leaves as fast as its vapour pressure in the model allows at 550 to 650 °C in rev-vdW-DF2; 600 to 650 °C in r²SCAN+rVV10; 525 to 650 °C in optB88-vdW; 400 to 575 °C in RPBE. That rate is an upper bound, and the pressure can be several powers of ten off, so any etching, onset or end of growth there is unsure. Growth counts as self-limited at 100 to 175 °C in optB88-vdW, but may not be saturated, since at up to 100 K less the deposit rises steeply with a longer dose. Up to 400 °C the film is etched as RuO4 in only some functionals (300 to 400 °C in RPBE), so that may be their error.", "rev-vdW-DF2": 275.0, "r²SCAN+rVV10": 250.0, "optB88-vdW": 325.0, "RPBE": 0.0}, {"member": "O3", "note": "With shared crowding, 0 K. At 250 °C rev-vdW-DF2 favours solid C after Ru(CH2CHCHCH2)(PhEt), by 0.44 eV an atom; and RuO2 after O3, by 0.72 eV an atom. The model keeps such atoms on top, for another dose to remove, so a real film may be less pure, or that solid. In the model all sites are alike, and each fragment and top has the best place that was found, so on this face every site can act as the step's edge, and the terraces have no paths of their own. As the precursor lands, a ligand already lets go of much of its hold on the metal, so its binding includes that, and its first barriers aren't those of the whole molecule. Whether a search finds such a form is partly chance, and can make similar precursors' binding differ by over 2 eV. The precursor's carbon has no sink in the model's main runs, so any that stays shuts the face, and limits the growth by assumption. A lack of deposition by the precursor alone, or a window's upper end, is therefore no sign that it's stable. In the other limit, if its carbon can also become graphite with no barrier, which may be too easy, the precursor alone first goes on depositing at 625 °C in rev-vdW-DF2. Only bare C atoms and chains become graphite, so any other fragments can jam the face, and delay that by over 100 K. RuO2 or RuO3 leaves as fast as its vapour pressure in the model allows at 550 to 650 °C in rev-vdW-DF2; 600 to 650 °C in r²SCAN+rVV10; 525 to 650 °C in optB88-vdW; 400 to 600 °C in RPBE. That rate is an upper bound, and the pressure can be several powers of ten off, so any etching, onset or end of growth there is unsure. Growth counts as self-limited at 400 to 500 °C in rev-vdW-DF2; 375 to 525 °C in r²SCAN+rVV10; 525 °C in optB88-vdW, though it's unlimited at a lower temperature. Only thresholds tell the two apart, so it may still rise in step with the dose. Up to 400 °C the film is etched as RuO4 in only some functionals (200 and 325 to 400 °C in RPBE), so that may be their error. Near or below the simulated amounts of O*, DFT's layers rebuild the face or react, so their saturation is unsure, and a real face may go on reacting.", "rev-vdW-DF2": 150.0, "r²SCAN+rVV10": 175.0, "optB88-vdW": 0.0, "RPBE": 0.0}, {"member": "O3 and then H2", "note": "With shared crowding, 175 K. At 275 °C rev-vdW-DF2 favours solid C after Ru(CH2CHCHCH2)(PhEt), by 0.83 eV an atom; and RuO2 after O3, by 0.70 eV an atom. The model keeps such atoms on top, for another dose to remove, so a real film may be less pure, or that solid. At 175 °C in RPBE the deposit rises in step with the precursor's dose, though the precursor alone deposits almost nothing. That run has only the shared steps, and may crowd the precursor's own O, N or Si differently, so either result may be false. In the model all sites are alike, and each fragment and top has the best place that was found, so on this face every site can act as the step's edge, and the terraces have no paths of their own. As the precursor lands, a ligand already lets go of much of its hold on the metal, so its binding includes that, and its first barriers aren't those of the whole molecule. Whether a search finds such a form is partly chance, and can make similar precursors' binding differ by over 2 eV. The precursor's carbon has no sink in the model's main runs, so any that stays shuts the face, and limits the growth by assumption. A lack of deposition by the precursor alone, or a window's upper end, is therefore no sign that it's stable. In the other limit, if its carbon can also become graphite with no barrier, which may be too easy, the precursor alone first goes on depositing at 625 °C in rev-vdW-DF2. Only bare C atoms and chains become graphite, so any other fragments can jam the face, and delay that by over 100 K. RuO2 or RuO3 leaves as fast as its vapour pressure in the model allows at 550 to 650 °C in rev-vdW-DF2; 600 to 650 °C in r²SCAN+rVV10; 525 to 650 °C in optB88-vdW; 400 to 600 °C in RPBE. That rate is an upper bound, and the pressure can be several powers of ten off, so any etching, onset or end of growth there is unsure. Growth counts as self-limited at 100 to 175 °C in optB88-vdW, but may not be saturated, since at up to 100 K less the deposit rises steeply with a longer dose. Up to 400 °C the film is etched as RuO4 in only some functionals (300 to 400 °C in RPBE), so that may be their error.", "rev-vdW-DF2": 275.0, "r²SCAN+rVV10": 250.0, "optB88-vdW": 325.0, "RPBE": 0.0}], "agreement": {"margin": 25.0, "all methods but RPBE": {"on_each_member's_sign": {"agree": 3, "disagree": 0, "too_close_to_tell": 7}, "on_each_pair's_order": {"agree": 21, "disagree": 2, "too_close_to_tell": 22}}, "all methods": {"on_each_member's_sign": {"agree": 1, "disagree": 0, "too_close_to_tell": 9}, "on_each_pair's_order": {"agree": 4, "disagree": 18, "too_close_to_tell": 23}}, "r²SCAN+rVV10 against rev-vdW-DF2": {"on_each_member's_sign": {"agree": 5, "disagree": 0, "too_close_to_tell": 5}, "on_each_pair's_order": {"agree": 31, "disagree": 0, "too_close_to_tell": 14}, "mean_difference": 0.0, "mean_absolute_difference_as_percent_of_the_mean_size": 18.6, "mean_absolute_difference_in_changes_between_members_as_percent_of_their_mean_size": 24.5}, "optB88-vdW against rev-vdW-DF2": {"on_each_member's_sign": {"agree": 3, "disagree": 0, "too_close_to_tell": 7}, "on_each_pair's_order": {"agree": 23, "disagree": 2, "too_close_to_tell": 20}, "mean_difference": 2.5, "mean_absolute_difference_as_percent_of_the_mean_size": 58.1, "mean_absolute_difference_in_changes_between_members_as_percent_of_their_mean_size": 79.6}, "RPBE against rev-vdW-DF2": {"on_each_member's_sign": {"agree": 1, "disagree": 0, "too_close_to_tell": 9}, "on_each_pair's_order": {"agree": 6, "disagree": 18, "too_close_to_tell": 21}, "mean_difference": -75.0, "mean_absolute_difference_as_percent_of_the_mean_size": 111.6, "mean_absolute_difference_in_changes_between_members_as_percent_of_their_mean_size": 116.7}}}]}